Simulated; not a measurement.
{"series": "Paramagnetic Ir on a cation's site, where that cation's formal charge and the defect's charge add to +2, with S = 3/2", "what_changes": "the host or the site, and with them perhaps the atom that holds the spin", "about": "These values are gathered from the members' own records, and the series may have further members that aren't given here. A pair of members is compared in the methods that have both. The methods disagree on it if two put it in opposite orders, each by more than any stated margin, and it's otherwise too close to tell if one is within that margin. Signs are counted likewise. A percentage is null where the mean size is within the margin. Agreement between methods doesn't show that they're right.", "quantities": [{"quantity": "the isotropic hyperfine coupling of ¹⁹³Ir, in MHz", "methods_and_checks": ["These are calculated by DFT in VASP, in HSE06, a dielectric-dependent PBE0, r²SCAN and PBEsol, all at HSE06's static structure, with no spin–orbit coupling. Even in the hybrids, a small isotropic part can be off by tens of per cent or more for that reason, as each record's tests on radicals show. Each cell has one k-point. For the same spin density a coupling goes as 1/S. Against measured couplings, HSE06's median error in size was 7% for nuclei other than transition-metal guests' own, which passed our check, and 39% for those, which missed it: d³ and d⁵ ions were too small, and the d⁷ and d⁸ ions of Co, Ni and Cu too large."], "members": [{"member": "Ir_Al(-1) in wurtzite AlN", "note": "the PAW file's error in its metal's a is large", "HSE06": -59.1, "DD-PBE0": -64.8, "PBEsol": -28.3}, {"member": "Ir_Ga(-1) in wurtzite GaN", "note": "the PAW file's error in its metal's a is large", "HSE06": -64.4, "DD-PBE0": -63.6, "PBEsol": -30.5}, {"member": "Ir_Ga(-1) in zinc-blende GaAs", "note": "the PAW file's error in its metal's a is large", "HSE06": -36.0, "DD-PBE0": -25.6, "PBEsol": -11.9}, {"member": "Ir_Ga(-1) in zinc-blende GaP", "note": "another state is close; the PAW file's error in its metal's a is large", "HSE06": -38.5, "DD-PBE0": -30.5, "PBEsol": -14.7}, {"member": "Ir_In(-1) in zinc-blende InP", "note": "the PAW file's error in its metal's a is large", "HSE06": -40.7, "DD-PBE0": -31.6, "PBEsol": -15.3}, {"member": "Ir_Zn(0) in wurtzite ZnO", "note": "the PAW file's error in its metal's a is large", "HSE06": -95.0, "DD-PBE0": -100.0, "PBEsol": -43.8}], "agreement": {"margin": 1.0, "all methods": {"on_each_member's_sign": {"agree": 6, "disagree": 0}, "on_each_pair's_order": {"agree": 13, "disagree": 1, "too_close_to_tell": 1}}, "DD-PBE0 against HSE06": {"on_each_member's_sign": {"agree": 6, "disagree": 0}, "on_each_pair's_order": {"agree": 14, "disagree": 1}, "mean_difference": 2.93, "mean_absolute_difference_as_percent_of_the_mean_size": 11.7, "mean_absolute_difference_in_changes_between_members_as_percent_of_their_mean_size": 33.2}, "PBEsol against HSE06": {"on_each_member's_sign": {"agree": 6, "disagree": 0}, "on_each_pair's_order": {"agree": 14, "disagree": 0, "too_close_to_tell": 1}, "mean_difference": 31.5, "mean_absolute_difference_as_percent_of_the_mean_size": 56.7, "mean_absolute_difference_in_changes_between_members_as_percent_of_their_mean_size": 43.9}}}, {"quantity": "the net spin in the space that is nearer to the guest than to any other atom, in electrons", "methods_and_checks": ["These are calculated by DFT in VASP, in HSE06, a dielectric-dependent PBE0, r²SCAN and PBEsol, all at HSE06's static structure, with no spin–orbit coupling. Even in the hybrids, a small isotropic part can be off by tens of per cent or more for that reason, as each record's tests on radicals show. Each cell has one k-point. For the same spin density a coupling goes as 1/S. Against measured couplings, HSE06's median error in size was 7% for nuclei other than transition-metal guests' own, which passed our check, and 39% for those, which missed it: d³ and d⁵ ions were too small, and the d⁷ and d⁸ ions of Co, Ni and Cu too large."], "members": [{"member": "Ir_Al(-1) in wurtzite AlN", "note": "the PAW file's error in its metal's a is large", "HSE06": 1.949, "DD-PBE0": 1.942, "r²SCAN": 1.874, "PBEsol": 1.717}, {"member": "Ir_Ga(-1) in wurtzite GaN", "note": "the PAW file's error in its metal's a is large", "HSE06": 2.014, "DD-PBE0": 1.967, "r²SCAN": 1.932, "PBEsol": 1.776}, {"member": "Ir_Ga(-1) in zinc-blende GaAs", "note": "the PAW file's error in its metal's a is large", "HSE06": 1.506, "DD-PBE0": 1.325, "r²SCAN": 1.396, "PBEsol": 1.17}, {"member": "Ir_Ga(-1) in zinc-blende GaP", "note": "another state is close; the PAW file's error in its metal's a is large", "HSE06": 1.379, "DD-PBE0": 1.254, "r²SCAN": 1.27, "PBEsol": 1.098}, {"member": "Ir_In(-1) in zinc-blende InP", "note": "the PAW file's error in its metal's a is large", "HSE06": 1.425, "DD-PBE0": 1.273, "r²SCAN": 1.297, "PBEsol": 1.093}, {"member": "Ir_Zn(0) in wurtzite ZnO", "note": "the PAW file's error in its metal's a is large", "HSE06": 2.287, "DD-PBE0": 2.277, "r²SCAN": 2.213, "PBEsol": 2.06}], "agreement": {"margin": 0.02, "all methods": {"on_each_member's_sign": {"agree": 6, "disagree": 0}, "on_each_pair's_order": {"agree": 14, "disagree": 0, "too_close_to_tell": 1}}, "DD-PBE0 against HSE06": {"on_each_member's_sign": {"agree": 6, "disagree": 0}, "on_each_pair's_order": {"agree": 14, "disagree": 0, "too_close_to_tell": 1}, "mean_difference": -0.087, "mean_absolute_difference_as_percent_of_the_mean_size": 4.9, "mean_absolute_difference_in_changes_between_members_as_percent_of_their_mean_size": 20.4}, "r²SCAN against HSE06": {"on_each_member's_sign": {"agree": 6, "disagree": 0}, "on_each_pair's_order": {"agree": 15, "disagree": 0}, "mean_difference": -0.0963, "mean_absolute_difference_as_percent_of_the_mean_size": 5.5, "mean_absolute_difference_in_changes_between_members_as_percent_of_their_mean_size": 6.0}, "PBEsol against HSE06": {"on_each_member's_sign": {"agree": 6, "disagree": 0}, "on_each_pair's_order": {"agree": 14, "disagree": 0, "too_close_to_tell": 1}, "mean_difference": -0.274, "mean_absolute_difference_as_percent_of_the_mean_size": 15.6, "mean_absolute_difference_in_changes_between_members_as_percent_of_their_mean_size": 13.2}}}]}